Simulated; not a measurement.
{"property": "cleavage", "host": "ZnS", "host_structure": "wurtzite", "plane": "(1 0 -1 0)", "series": ["The cleavage of wurtzite ZnS", "The cleavage of wurtzite crystals on (1 0 -1 0)"], "definition": "The work of separation is the energy to part the crystal at a cut, per unit area, and so is the sum of the two new faces' energies. The rigid one moves the two sides apart with no atom relaxed, and the traction is its slope with the opening. The cut is the one with the lowest relaxed work that was found in the plane's own cell, and the lowest work also counts any wider cell that was searched. Griffith's toughness is the stress intensity at which a sharp mode-I crack on this plane releases the lowest work, by anisotropic elasticity in plane strain. It is given as a range over the directions of the crack's front. It leaves out lattice trapping and plastic flow, so a ductile metal's real toughness is far higher. The z axis is the plane's normal, so a slab's upper face is (1 0 -1 0).", "method": "r²SCAN in VASP 6.6.1 (a patched build), on 24 atoms that are 19.8 Å thick, in a cell of 3.81 × 6.25 Å, with about 12.5 Å of vacuum once they're apart. The learned potential PET-MAD ranked 10 cuts of the plane's own cell, and searched the lowest for other forms, in 50 relaxations from shakes and bursts of heat. It searched 3 doubled cells and the 2×2 one likewise, for reconstructions and stepped cuts, in 1654 more. r²SCAN then relaxed the starts that are listed, and every value and structure here is DFT's. No atom was added or removed, and a reconstruction of a longer period would be missed. Proposed forms in which a layer peels off were left out, since in a metastable crystal they begin another phase. So were clean faces on which the search's heat or hard shakes had put an atom on another element's site, or sunk one metal below another, which takes diffusion. The slab's middle, with 8 of its atoms, was held as in the crystal. The rest was relaxed on 20 k-points, and the energy is on 50 k-points, with Gaussian smearing of 0.1 eV and, where its faces differ, a dipole correction. A relaxation had that only if the slab has a gap and its two vacuum levels differ by over 1 eV. The closed cell has the same points in the plane, and its cut was opened by lengthening its third vector, with fewer points along that as it opens. All values are from plane waves to 600 eV and the PAW datasets Zn_GW and S_h. Stresses were corrected for the basis's Pulay stress. Moments, parallel on each face, were tried on the atoms that lose bonds, in the rigid cut and in any low slab with a gap under 0.6 eV. A magnetic state is given if it's over 4 meV lower, so where moments are just setting in, a traction can be too high by a few per cent of the peak. PBEsol and r²SCAN+rVV10 repeated the key energies, and the traction at r²SCAN's peak, as single points on its structures, strained to their own lattices, but for r²SCAN+rVV10, which is on r²SCAN's. HSE06 repeated the relaxed work on the unstrained structures and 8 k-points, with r²SCAN's change to the finer mesh added. The other functionals had the starting moments of r²SCAN's magnetic states, and tried no others. Bader's charges are from critic2. Neighbours are listed out to 2.85 Å, or to 1.22 times the nearest one's distance if that is more, and gaps are those on the k-mesh. There is no spin–orbit coupling, zero-point motion or temperature.", "known_errors": "On the cases calculated so far, the main method missed its check against published measurements, most of them taken from abstracts or at second hand: Griffith's toughness was off by 31% (0.18 MPa√m) at the median of 37 measured planes of brittle crystals, and too low in 25, and the order was right in 92% of the pairs whose measurements differ by over 30%. The plane of lowest toughness was one that is seen to cleave most readily in 36 of 47 crystals. In a sample of planes, a finer k-mesh or a thicker slab moved the work by under 1%, but by 3% where a face reconstructs deeply. Single points in a second code, our DFT code, on the same structures gave most works within 2%, and all within about 4%. With dispersion a slab still attracts its images: twice the vacuum raised such functionals' works by up to 0.013 J/m², which is 3% of a layered crystal's. A harder search of the wider cells was then added wherever a wider form competes, except in metallic elements, but such a plane may have a still lower one. The traction is that of the cut of the lowest rigid work, and on the learned potential another cut's peak is over 10% lower in 4% of planes.", "rigid_work_of_separation_J_per_m2": {"r2SCAN": 1.765, "PBEsol": 1.713, "r2SCAN+rVV10": 2.04}, "relaxed_work_of_separation_J_per_m2": {"r2SCAN": 1.004, "PBEsol": 0.955, "r2SCAN+rVV10": 1.271, "HSE06": 0.867}, "agreement_on_the_lowest_work": "The methods span 0.404 J/m², or 39% of their mean size.", "peak_traction_GPa": {"r2SCAN": 12.9, "PBEsol": 13.2, "r2SCAN+rVV10": 13.8}, "agreement_on_the_traction": "The methods span 0.9 GPa, or 7% of their mean size.", "opening_at_the_peak_r2SCAN_ang": 0.45, "Griffith_toughness_r2SCAN_MPa_sqrt_m": [0.314, 0.318], "stiffness_along_the_normal_r2SCAN_GPa": 126, "cut": {"bonds_broken_in_the_cell": "2 Zn–S of 2.34 Å", "outermost_atoms": "1 Zn + 1 S on both faces", "gap_between_its_atomic_planes_ang": 2.2, "bonds_broken_per_nm2": 8.4, "rigid_work_per_broken_bond_r2SCAN_eV": 1.31}, "perfect_crystal_r2SCAN": {"space_group": "P6_3mc (186)", "conventional_cell_to_which_the_indices_refer": {"a_ang": 3.808, "c_ang": 6.251, "gamma": 120.0}, "gap_eV": 2.76, "atoms": [{"element": "Zn", "neighbours_ang": "4 S at 2.336", "bader_charge_e": 0.95}, {"element": "S", "neighbours_ang": "4 Zn at 2.336", "bader_charge_e": -0.95}]}, "rigid_opening_r2SCAN": {"columns": ["opening_ang", "energy_J_per_m2", "traction_GPa", "gap_eV"], "rows": ["0 | 0.0 | 0.02 | 2.76", "0.15 | 0.07 | 8.07 | 2.72", "0.3 | 0.226 | 12.0 | 2.66", "0.45 | 0.416 | 12.9 | 2.59", "0.6 | 0.612 | 12.5 | 2.51", "0.8 | 0.853 | 11.2 | 2.4", "1.05 | 1.103 | 8.69 | 2.26", "1.4 | 1.352 | 5.51 | 2.1", "1.9 | 1.558 | 2.79 | 1.94", "2.6 | 1.685 | 1.08 | 1.85", "3.6 | 1.742 | 0.24 | 1.84", "apart | 1.765 | – | 1.88"]}, "starts_on_the_coarser_mesh_r2SCAN": [{"start": "the rigid cut", "work_J_per_m2": 1.0, "ended": "as the one given"}, {"start": "a shake of the best", "work_J_per_m2": 1.01}], "relaxed_slab_r2SCAN": {"slab_gap_eV": 2.76, "ionisation_energy_of_the_highest_filled_level_which_may_be_a_surface_state_eV": 6.24, "outermost_atoms_of_either_face": [{"element": "S", "depth_ang": 0.0, "moved_outwards_ang": 0.13, "moved_sideways_ang": 0.11, "neighbours_ang": "1 Zn at 2.201, 2 Zn at 2.304", "bader_charge_e": -0.88}, {"element": "Zn", "depth_ang": 0.65, "moved_outwards_ang": -0.52, "moved_sideways_ang": 0.34, "neighbours_ang": "1 S at 2.201, 2 S at 2.286", "bader_charge_e": 0.9}, {"element": "Zn", "depth_ang": 1.13, "moved_outwards_ang": 0.1, "moved_sideways_ang": 0.05, "neighbours_ang": "2 S at 2.304, 2 S at 2.394", "bader_charge_e": 0.94}, {"element": "S", "depth_ang": 1.24, "moved_outwards_ang": -0.01, "moved_sideways_ang": 0.01, "neighbours_ang": "2 Zn at 2.286, 1 Zn at 2.369, 1 Zn at 2.399", "bader_charge_e": -0.93}], "structure": {"cell_ang": [[3.808, 0.0, 0.0], [0.0, 6.251, 0.0], [0.0, 0.0, 30.1]], "atoms_ang": ["Zn 0.000 -0.350 6.766", "S 0.000 -2.453 6.117", "Zn 1.904 -3.087 7.248", "S 1.904 -5.484 7.357", "Zn 1.904 -0.020 9.592", "S 1.904 -2.356 9.523", "Zn 3.808 -3.114 10.634", "S 3.808 -5.463 10.655", "Zn 3.808 -0.009 12.846", "S 3.808 -2.347 12.846", "Zn 5.712 -3.134 13.945", "S 5.712 -5.473 13.945", "Zn 5.712 -0.009 16.144", "S 5.712 -2.347 16.144", "Zn 7.617 -3.134 17.243", "S 7.617 -5.473 17.243", "Zn 7.617 0.011 19.456", "S 7.617 -2.338 19.435", "Zn 9.521 -3.146 20.498", "S 9.521 -5.482 20.566", "Zn 9.521 0.038 22.841", "S 9.521 -2.358 22.732", "Zn 11.425 -3.475 23.324", "S 11.425 -5.578 23.972"]}}, "run_times": ["r²SCAN relaxation of the crystal, in VASP (4 atoms): 307 s on 16 vCPUs (Intel Xeon).", "a search of cuts and their faces on the learned potential PET-MAD (24 atoms): 96 s on 16 vCPUs (Intel Xeon).", "r²SCAN relaxation of a slab, in VASP (24 atoms): 1,959 s on 16 vCPUs (Intel Xeon).", "r²SCAN relaxation of a slab, from a shake, in VASP (24 atoms): 1,859 s on 16 vCPUs (AMD EPYC).", "r²SCAN single point of the closed cell, in VASP, 2 runs (24 atoms): 100 to 544 s each on 16 vCPUs (AMD EPYC, Intel Xeon).", "r²SCAN single point of a slab, in VASP, 3 runs (24 atoms): 202 to 1,553 s each on 16 vCPUs (AMD EPYC, Intel Xeon).", "r²SCAN single point of a partly opened cut, in VASP, 10 runs (24 atoms): 422 to 825 s each on 16 vCPUs (AMD EPYC).", "PBEsol relaxation of the crystal, in VASP (4 atoms): 61 s on 16 vCPUs (Intel Xeon).", "PBEsol single point of the closed cell, in VASP (24 atoms): 225 s on 16 vCPUs (AMD EPYC).", "PBEsol single point of a slab, in VASP, 2 runs (24 atoms): 329 to 336 s each on 16 vCPUs (AMD EPYC).", "PBEsol single point of a partly opened cut, in VASP (24 atoms): 336 s on 16 vCPUs (AMD EPYC).", "r²SCAN+rVV10 single point of the closed cell, in VASP (24 atoms): 620 s on 16 vCPUs (AMD EPYC).", "r²SCAN+rVV10 single point of a slab, in VASP, 2 runs (24 atoms): 523 to 585 s each on 16 vCPUs (AMD EPYC, Intel Xeon).", "r²SCAN+rVV10 single point of a partly opened cut, in VASP (24 atoms): 676 s on 16 vCPUs (Intel Xeon).", "HSE06 single point of the closed cell, in VASP (24 atoms): 1,514 s on 32 vCPUs (Intel Xeon).", "HSE06 single point of a slab, in VASP (24 atoms): 2,422 s on 32 vCPUs (AMD EPYC).", "a search of faces in a wider cell on the learned potential PET-MAD, 4 runs (48 to 96 atoms): 964 to 3,988 s each on 16 vCPUs (AMD EPYC).", "r²SCAN phonons and stiffness of the unstrained crystal, in VASP (32 atoms): 4,164 s on 32 vCPUs (AMD EPYC)."]}